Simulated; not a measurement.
{"formula": "SrAl2C2", "space_group": "P-3m1", "property": "lattice thermal conductivity", "of": {"temperature_K": 300}, "method": {"name": "the phonons' Boltzmann equation with three-phonon, four-phonon and isotope scattering, and wave-like tunnelling between branches, on forces from r²SCAN", "program": "The DFT code, phono3py 4.13 and FourPhonon 1.3, with our own scripts for the force constants", "known_error": "In our test of r²SCAN near 300 K on 44 crystals that are bonded in three dimensions, it lay typically 13% above single crystals' measured values and 50% above polycrystals', and one in ten was off by a factor of 2."}, "notes": ["The conductivity is a mean over directions, for the perfect lattice as it is at 0 K, whether or not that survives to this temperature.", "The force constants were fitted to the forces in 114 randomly displaced supercells, with Born charges found by perturbation theory with r²SCAN.", "The strongest bonds set the cubic forces' share, which says little of a loosely held atom.", "The carriers' medians are weighted by the heat that each mode carries, and that of the free path needn't be the product of the other two. These medians follow whichever modes still carry the heat, so more scattering can raise them.", "Branches are counted from the lowest at each wavevector.", "The phonons' mesh has 2,601 wavevectors, and a listed mode's share of the heat is that of all its equivalent wavevectors together. The modes nearest Γ also stand for the longer waves that the mesh misses, so their shares, and those of the lowest frequencies, depend on the mesh.", "The grains' walls are taken to scatter every phonon. The values by axis within one grain include tunnelling.", "The crystal is taken as perfectly ordered, and any mixing of its elements on one kind of site, as in a solid solution, would usually lower the conductivity, and greatly if their masses differ widely.", "Wavevectors q are in the reciprocal axes of the conventional cell."], "structure": {"cell": {"a": 3.519, "c": 6.584}, "sites": [["Sr", "1a", 0, 0, 0], ["Al", "2d", "1/3", "2/3", 0.3732], ["C", "2d", "1/3", "2/3", 0.6987]], "relaxed_in": "r²SCAN", "starting_structure": "a guess, made by putting other elements into another crystal's structure, and relaxing or resizing it with learned potentials"}, "values": {"conductivity_W_per_m_K": 20, "conductivity_by_axis_W_per_m_K": {"a": 24, "b": 24, "c": 14}, "isotopically_pure_conductivity_W_per_m_K": 20, "conductivity_in_100_nm_grains_W_per_m_K": 11, "conductivity_by_axis_within_one_100_nm_grain_W_per_m_K": {"a": 14, "b": 14, "c": 4.9}, "frequency_below_which_heat_is_carried_in_100_nm_grains_cm-1": {"50%": 164, "90%": 371}, "percent_of_heat_by_the_lowest_three_branches_in_100_nm_grains": 50, "lattice_thermal_diffusivity_mm2_per_s": 9.2, "isochoric_heat_capacity_MJ_per_m3_K": 2.19, "heat_carriers": {"median_free_path_nm": 72, "median_speed_km_per_s": 4.4, "median_lifetime_ps": 19, "percent_of_heat_capacity_that_carries_half_the_heat": 0.96}, "frequency_below_which_heat_is_carried_cm-1": {"50%": 94, "90%": 304}, "percent_of_heat_by_frequency_cm-1": {"0 to 50": 21, "50 to 100": 33, "100 to 150": 14, "150 to 200": 8, "200 to 250": 8, "250 to 300": 5, "300 to 350": 3, "350 to 400": 3, "over 400": 4}, "percent_of_heat_by_branch": {"1": 16, "2": 24, "3": 30, "4": 10, "5": 6, "6": 4, "7 to 15": 10}, "modes_that_carry_the_most_heat": [{"branch": 3, "at": "q = (1/17, 0, 0)", "equivalent_wavevectors": 6, "frequency_cm-1": 53, "speed_km_per_s": 7.9, "lifetime_ps": 84, "percent_of_heat": 6.6}, {"branch": 2, "at": "q = (1/17, 0, 0)", "equivalent_wavevectors": 6, "frequency_cm-1": 33, "speed_km_per_s": 4.9, "lifetime_ps": 180, "percent_of_heat": 5.6}, {"branch": 3, "at": "q = (0, 0, 1/9)", "equivalent_wavevectors": 2, "frequency_cm-1": 46, "speed_km_per_s": 8.2, "lifetime_ps": 160, "percent_of_heat": 4.3}, {"branch": 3, "at": "q = (0, 1/17, 1/9)", "equivalent_wavevectors": 6, "frequency_cm-1": 70, "speed_km_per_s": 7.7, "lifetime_ps": 50, "percent_of_heat": 3.1}, {"branch": 1, "at": "q = (1/17, 0, 1/9)", "equivalent_wavevectors": 6, "frequency_cm-1": 44, "speed_km_per_s": 4.9, "lifetime_ps": 120, "percent_of_heat": 3.0}, {"branch": 2, "at": "q = (0, 1/17, 1/9)", "equivalent_wavevectors": 6, "frequency_cm-1": 44, "speed_km_per_s": 4.8, "lifetime_ps": 100, "percent_of_heat": 2.5}, {"branch": 3, "at": "q = (1/17, 0, 1/9)", "equivalent_wavevectors": 6, "frequency_cm-1": 67, "speed_km_per_s": 7.5, "lifetime_ps": 41, "percent_of_heat": 2.4}, {"branch": 1, "at": "q = (1/17, 0, 0)", "equivalent_wavevectors": 6, "frequency_cm-1": 33, "speed_km_per_s": 5.0, "lifetime_ps": 57, "percent_of_heat": 1.8}], "heat_capacity_weighted_anharmonic_linewidth_percent_of_frequency": 0.91, "cubic_forces_at_classical_thermal_displacements_percent_of_harmonic": 14, "four_phonon_percent_of_heat_carrying_phonons_scattering": 4, "tunnelling_percent_of_conductivity": 0}, "ground_state": {"method": "r²SCAN", "program": "dft", "energy_above_hull_meV_per_atom": 0, "magnetic_order": "none"}, "notes_on_the_results": {"notes": ["The conductivity would be 4% higher without four-phonon scattering, and 2% lower in the relaxation-time approximation.", "Our own correction for the longest sound waves, which phono3py's mesh samples poorly, gives 13% of the conductivity.", "By the fitted force constants, the lowest optical mode at Γ is 145 cm⁻¹, moving the atoms mostly perpendicular to c, with 47% of its kinetic energy on Sr, 38% on Al and 15% on C; and the lowest mode of the waves that double the cell, at A, is 98 cm⁻¹, moving the atoms mostly perpendicular to c, with 99% of its kinetic energy on Sr. A mode can be low because its atoms are heavy, so these shares needn't show which atom is held most loosely.", "A separate calculation of its harmonic spectrum, by frozen waves, found no imaginary mode at its own wavevectors.", "The remaining notes are on the crystal's structure and ground state.", "At its size, the gap in r²SCAN is typically 20 to 40% too narrow, by our tests, and can be under half the real one."]}, "run_times": {"this_property": ["Drawing of randomly displaced supercells: 1 s on 4 vCPUs (AMD EPYC).", "r²SCAN single point, 114 runs: from 8 s (20 atoms, 3×3×3 k-mesh) to 16 s (30 atoms, 18 k-points) on 4 vCPUs (AMD EPYC), summing to 22 min.", "r²SCAN single point, 4 runs (30 atoms, 36 k-points): 7 to 10 s each on 16 vCPUs (AMD EPYC), summing to 34 s.", "r²SCAN DFPT permittivity and Born charges with their ground state (5 atoms, 243 k-points, 1,125-point k-mesh for the density and further k-points of its own for the field's response): 30 s on 4 vCPUs (AMD EPYC).", "phono3py and FourPhonon, phonon Boltzmann transport with three-phonon scattering and randomly sampled four-phonon processes, after a fit of force constants to given forces (5 atoms, 2,601 three-phonon q-points): 2.7 min on 16 vCPUs (AMD EPYC).", "Together these used 2.4 vCPU-hours."]}}